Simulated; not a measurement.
{"subject": "Diffusion of B as an interstitial along the Σ5 (310)[001] symmetric tilt boundary of RuAl (CsCl type)", "series": ["Interstitials diffusing along the Σ5 (310)[001] symmetric tilt boundary of RuAl (CsCl type), in which the moving element changes", "Diffusion of B as an interstitial along grain boundaries of RuAl (CsCl type), in which the boundary changes"], "method": "Plane-wave PAW r²SCAN, at a cutoff of 450 eV, with no spin–orbit coupling, zero-point energy, tunnelling or entropy. The periodic cell has 156 sites and one defect, 8.9 Å from its images. Its size is fixed, as are the atoms at its second boundary, 12.5 Å away. The perfect crystal's cell has 128 sites, and meshes that are about as dense. A learned potential proposed the defect's forms and the hops between them, some of several atoms at once, within about 4.5 Å of the boundary. An optimiser of ours then relaxed on r²SCAN's forces the forms that might be lowest, and the forms and saddles of the lowest routes, aiming at 0.03 eV/Å, on 4 k-points and with a Gaussian smearing of 0.25 eV. Those runs had no spin. Hops in which atoms pass from site to site in a ring round the cell, or that take an antisite about half its width from the rest of the defect, were left out. Each relaxed hop was traced from end to end, in steps that move no atom by more than about 1 Å, so a short one may have no points but its ends and its top. No frequencies were calculated. Each energy is a single point on 26 k-points, with a search for lower electronic states, extrapolated from a smearing of 0.15 eV. There the program solves a few k-points and interpolates to the rest, and the search's trials take a coarser mesh. The other methods are such single points on r²SCAN's deciding structures, on 26 k-points, scaled to their own volume of RuAl: PBEsol (360 eV, lengths × 0.9975) and RPBE (360 eV, lengths × 1.0131). Lengths, charges and moments are r²SCAN's. A route is a chain of hops that carries B on without end, at least partly along the named direction, and its migration barrier is its highest point over that defect's lowest form. Each migration barrier counts from the lowest state in its own cell, so where the boundary binds the mover it can have a higher one than the crystal and still carry more.", "known_errors": "In random cases without a gap, a second search, twice as hard and on another potential, changed the easiest direction's value by 0.03 eV on average (2% of the mean value), and by over 0.1 eV in 4 of 32, and the other direction's by 0.02 eV on average (1% of the mean value), and by over 0.1 eV in 3 of 32. In tests, mostly of metals' grain boundaries, a new search in a cell of about twice the area changed the easiest direction's value by 0.15 eV on average (8% of the mean value), and by over 0.1 eV in 7 of 12, and the other direction's by 0.13 eV on average (6% of the mean value), and by over 0.1 eV in 3 of 11. One ordered boundary or interface at 0 K isn't a real one, which is more disordered and has many routes.", "lab_check": "Too few measurements could be compared to pass or fail our migration barriers in conducting compounds. The mean error of r²SCAN was 1.56 eV for 3 loosely measured activation energies of guests in films of TiN (205% of their size, with all of ours too high). Such measurements disagree widely, and a film may have open gaps between its grains.", "clean_boundary": {"method": "r²SCAN", "crystal": "CsCl type", "sigma": 5, "disorientation_deg": 36.87, "energy_J_m2": 1.424, "excess_volume_A": 0.25, "work_of_separation_J_m2": 3.66, "roomiest_hole_radius_A": 2.05, "roomiest_hole_radius_in_the_bulk_A": 1.67, "repeat_in_coincidence_cells": 1, "found_by": "A search of 759 trials on interatomic potentials, ranked by the learned PET-MAD, varied the grains' slide, the boundary's number of atoms and its repeat, at the crystal's composition. r²SCAN relaxed the lowest candidates, and this is the lowest of those that ended soundly, or the simplest that ties with it."}, "in_the_perfect_crystal": [{"defect": "B as an interstitial", "searched": {"PET-MAD": {"starts": 23, "forms": 2, "paths": 13}, "r²SCAN": {"forms": 1, "paths": 1, "further_tops_looked_at": 1}}, "forms": [{"form": "A", "B": {"neighbours_A": {"Al": [1.97, 1.97], "Ru": [2.04, 2.04, 2.04, 2.04]}, "next_atom_beyond_those_A": 3.35, "Voronoi_volume_A3": 8.2, "Bader_charge_e": -1.06}, "over_the_lowest_form_eV": {"r²SCAN": 0.0}}], "main_hops": [{"hop": 1, "between_forms": ["A", "A"], "atoms_that_move_A": [["B", 2.11]], "B_at_the_top": {"neighbours_A": {"Ru": [1.83, 2.1, 2.36, 2.37], "Al": [1.92, 2.43, 2.43]}, "next_atom_beyond_those_A": 2.8, "Voronoi_volume_A3": 9.4, "Bader_charge_e": -0.55}, "top_over_its_two_ends_eV": {"r²SCAN": [1.38, 1.38]}, "top_over_the_lowest_form_eV": {"r²SCAN": 1.38}}], "lowest_route_in_any_direction": {"hops_in_a_repeat": 2, "repeat_A": 2.98, "highest_hop": 1, "migration_barrier_eV": {"r²SCAN": 1.38, "PBEsol": 1.37, "RPBE": 1.29}}}], "at_the_boundary": [{"defect": "B as an interstitial", "searched": {"PET-MAD": {"starts": 176, "forms": 36, "paths": 210}, "r²SCAN": {"forms": 7, "paths": 7, "further_tops_looked_at": 4}}, "forms": [{"form": "A", "B": {"height_A": 0.22, "neighbours_A": {"Ru": [2.04, 2.04, 2.09, 2.21], "Al": [2.33, 2.33]}, "next_atom_beyond_those_A": 2.9, "Voronoi_volume_A3": 10.9, "Bader_charge_e": -0.22}, "over_the_lowest_form_eV": {"r²SCAN": 0.0}}, {"form": "B", "B": {"height_A": 0.66, "neighbours_A": {"Ru": [2.0, 2.1, 2.12, 2.15, 2.46], "Al": [2.21, 2.37]}, "next_atom_beyond_those_A": 3.27, "Voronoi_volume_A3": 9.9, "Bader_charge_e": -0.46}, "atoms_between_sites": ["B", "Ru"], "host_atoms_well_off_their_sites": 1, "over_the_lowest_form_eV": {"r²SCAN": 0.1}}, {"form": "C", "B": {"height_A": 0.51, "neighbours_A": {"Ru": [2.03, 2.03, 2.08, 2.23], "Al": [2.42, 2.44, 2.48, 2.5]}, "next_atom_beyond_those_A": 3.22, "Voronoi_volume_A3": 10.2, "Bader_charge_e": -0.33}, "over_the_lowest_form_eV": {"r²SCAN": 0.32}}, {"form": "D", "B": {"height_A": 0.72, "neighbours_A": {"Ru": [2.12, 2.31, 2.32], "Al": [2.2, 2.2, 2.31, 2.31, 2.36, 2.36]}, "next_atom_beyond_those_A": 3.39, "Voronoi_volume_A3": 9.2, "Bader_charge_e": -1.61}, "over_the_lowest_form_eV": {"r²SCAN": 0.82}}, {"form": "E", "B": {"height_A": 0.32, "neighbours_A": {"Ru": [1.9, 2.0], "Al": [2.25, 2.26, 2.31, 2.31]}, "next_atom_beyond_those_A": 2.71, "Voronoi_volume_A3": 10.2, "Bader_charge_e": -0.93}, "over_the_lowest_form_eV": {"r²SCAN": 1.47}}, {"form": "F", "B": {"height_A": 0.18, "neighbours_A": {"Al": [2.01, 2.05, 2.2], "Ru": [2.06, 2.07, 2.51, 2.55]}, "next_atom_beyond_those_A": 3.34, "Voronoi_volume_A3": 10.0, "Bader_charge_e": -1.49}, "over_the_lowest_form_eV": {"r²SCAN": 1.79}}], "main_hops": [{"hop": 1, "between_forms": ["B", "B"], "atoms_that_move_A": [["Ru", 1.67]], "Ru_at_the_top": {"height_A": 0.61, "neighbours_A": {"B": [1.97], "Al": [2.3, 2.48, 2.5]}, "next_atom_beyond_those_A": 2.72, "Voronoi_volume_A3": 14.1, "Bader_charge_e": -1.13}, "top_over_its_two_ends_eV": {"r²SCAN": [0.21, 0.21]}, "top_over_the_lowest_form_eV": {"r²SCAN": 0.31}}, {"hop": 2, "between_forms": ["A", "B"], "atoms_that_move_A": [["B", 1.65]], "B_at_the_top": {"height_A": 0.4, "neighbours_A": {"Ru": [1.97, 1.99, 2.08, 2.55, 2.56], "Al": [2.29, 2.44]}, "next_atom_beyond_those_A": 3.12, "Voronoi_volume_A3": 10.5, "Bader_charge_e": -0.2}, "top_over_its_two_ends_eV": {"r²SCAN": [0.34, 0.24]}, "top_over_the_lowest_form_eV": {"r²SCAN": 0.34}}, {"hop": 3, "between_forms": ["E", "D"], "atoms_that_move_A": [["B", 2.0], ["Ru", 0.98]], "B_at_the_top": {"height_A": 0.13, "neighbours_A": {"Ru": [2.02, 2.23], "Al": [2.14, 2.14, 2.31, 2.31]}, "next_atom_beyond_those_A": 2.8, "Voronoi_volume_A3": 10.7, "Bader_charge_e": -1.76}, "top_over_its_two_ends_eV": {"r²SCAN": [0.24, 0.88]}, "top_over_the_lowest_form_eV": {"r²SCAN": 1.71}}, {"hop": 4, "between_forms": ["E", "F"], "atoms_that_move_A": [["B", 1.49]], "B_at_the_top": {"height_A": 0.2, "neighbours_A": {"Ru": [1.92, 2.16, 2.28], "Al": [2.07, 2.16, 2.33]}, "next_atom_beyond_those_A": 2.74, "Voronoi_volume_A3": 10.0, "Bader_charge_e": -1.08}, "top_over_its_two_ends_eV": {"r²SCAN": [0.37, 0.05]}, "top_over_the_lowest_form_eV": {"r²SCAN": 1.84}}, {"hop": 5, "between_forms": ["C", "D"], "atoms_that_move_A": [["B", 3.57]], "B_at_the_top": {"height_A": 0.75, "neighbours_A": {"Ru": [1.95, 2.02, 2.06], "Al": [1.97, 1.97]}, "next_atom_beyond_those_A": 3.05, "Voronoi_volume_A3": 9.6, "Bader_charge_e": -0.95}, "top_over_its_two_ends_eV": {"r²SCAN": [2.14, 1.64]}, "top_over_the_lowest_form_eV": {"r²SCAN": 2.47}}, {"hop": 6, "between_forms": ["F", "B"], "atoms_that_move_A": [["B", 2.43], ["Ru", 0.93]], "B_at_the_top": {"height_A": 0.43, "neighbours_A": {"Ru": [1.88, 1.88]}, "next_atom_beyond_those_A": 2.12, "Voronoi_volume_A3": 9.9, "Bader_charge_e": -0.92}, "top_over_its_two_ends_eV": {"r²SCAN": [0.73, 2.42]}, "top_over_the_lowest_form_eV": {"r²SCAN": 2.52}}], "lowest_route_along_[001]": {"hops_in_a_repeat": 3, "repeat_A": {"[001]": 2.98, "[1-30]": 0.0}, "highest_hop": 2, "migration_barrier_eV": {"r²SCAN": 0.34, "PBEsol": 0.32, "RPBE": 0.28}}, "lowest_route_along_[1-30]": {"hops_in_a_repeat": 6, "repeat_A": {"[001]": 0.0, "[1-30]": 9.43}, "highest_hop": 6, "migration_barrier_eV": {"r²SCAN": 2.52, "PBEsol": 2.45, "RPBE": 2.26}}}], "result": {"in the perfect crystal": {"migration_barrier_eV": {"r²SCAN": 1.38, "PBEsol": 1.37, "RPBE": 1.29}}, "along [001]": {"migration_barrier_eV": {"r²SCAN": 0.34, "PBEsol": 0.32, "RPBE": 0.28}}, "along [1-30]": {"migration_barrier_eV": {"r²SCAN": 2.52, "PBEsol": 2.45, "RPBE": 2.26}}, "segregation_energy_eV_negative_if_bound": {"r²SCAN": -1.35, "PBEsol": -1.41, "RPBE": -1.28}, "easiest_top_over_the_lowest_state_in_the_perfect_crystal_eV": {"r²SCAN": -1.01, "PBEsol": -1.08, "RPBE": -1.0}, "easiest_direction_less_the_perfect_crystal_eV": {"r²SCAN": -1.04, "PBEsol": -1.04, "RPBE": -1.02}, "agreement": "The methods agree on the sign. In r²SCAN, PBEsol and RPBE the migration barrier is lower along the boundary. They span 0.02 eV, or 2% of the largest.", "with_the_segregation_energy_counted": {"about": "That difference plus the segregation energy is the change in the activation energy of the flux that this defect carries, while it's dilute and in equilibrium with the perfect crystal. A strongly bound one soon fills its sites, and then gains less. Another defect may carry more.", "easiest_direction_less_the_perfect_crystal_eV": {"r²SCAN": -2.38, "PBEsol": -2.45, "RPBE": -2.29}, "agreement": "The methods agree on the sign. In r²SCAN, PBEsol and RPBE that flux has a lower activation energy along the boundary. They span 0.16 eV, or 7% of the largest."}, "log10_rates": {"about": "The common logarithm of (kT/h) exp(−E/kT), per second, with that migration barrier as E. The prefactor is assumed, and entropies and correlation are left out, so it may be off by a few powers of ten. It's for a defect that is already there.", "at_100_C": {"easiest direction": {"r²SCAN": 8.3, "PBEsol": 8.6, "RPBE": 9.1, "spread": 0.8}, "perfect crystal": {"r²SCAN": -5.7, "PBEsol": -5.6, "RPBE": -4.5, "spread": 1.2}}, "at_400_C": {"easiest direction": {"r²SCAN": 10.6, "PBEsol": 10.8, "RPBE": 11.1, "spread": 0.5}, "perfect crystal": {"r²SCAN": 2.8, "PBEsol": 2.9, "RPBE": 3.5, "spread": 0.7}}}}, "structures": {"of": "B as an interstitial, at the boundary, relaxed in r²SCAN", "cell_A": [[8.9491, 0.0, 0.0], [0.0, 9.4332, 0.0], [0.0, 0.0, 25.0331]], "boundary_at_z_A": 12.52, "symbols": "Ru Al Ru Al Al Ru Al Ru Ru Al Ru Al Al Ru Al Ru Ru Al Ru Al Al Ru Al Ru Ru Al Al Ru Ru Al Ru Al Al Ru Al Ru Ru Al Al Ru Al Ru Al Ru Al Ru Ru Al Ru Al Ru Al Al Ru Ru Al Ru Al Al Ru Al Ru Ru Al Al Ru Al Ru Ru Al Al Ru Ru Al Ru Al Al Ru Al Ru Ru Al Al Ru Al Ru Al Ru Al Ru Ru Al Ru Al Ru Al Al Ru Ru Al Ru Al Al Ru Al Ru Ru Al Al Ru Al Ru Ru Al Al Ru Ru Al Ru Al Al Ru Al Ru Ru Al Al Ru Al Ru Al Ru Al Ru Ru Al Ru Al Ru Al Al Ru Ru Al Ru Al Al Ru Al Ru Ru Al Al Ru Al Ru B", "lowest_form_A": [[1.49, 8.68, 0.61], [0.0, 4.1, 0.86], [1.49, 5.92, 1.69], [0.0, 0.98, 1.96], [0.0, 8.63, 23.53], [1.49, 3.82, 23.87], [0.0, 1.79, 24.47], [0.0, 6.54, 24.73], [4.47, 8.68, 0.61], [2.98, 4.1, 0.86], [4.47, 5.92, 1.69], [2.98, 0.98, 1.96], [2.98, 8.63, 23.53], [4.47, 3.82, 23.87], [2.98, 1.79, 24.47], [2.98, 6.54, 24.73], [7.46, 8.68, 0.61], [5.97, 4.1, 0.86], [7.46, 5.92, 1.69], [5.97, 0.98, 1.96], [5.97, 8.63, 23.53], [7.46, 3.82, 23.87], [5.97, 1.79, 24.47], [5.97, 6.54, 24.73], [1.49, 2.97, 2.54], [0.0, 7.76, 2.62], [0.0, 4.82, 3.62], [1.49, 0.12, 3.69], [1.49, 6.75, 4.47], [0.0, 2.06, 4.54], [1.49, 3.91, 5.48], [0.0, 8.59, 5.54], [-0.01, 5.85, 6.34], [1.49, 1.09, 6.44], [-0.0, 2.94, 7.39], [1.49, 7.68, 7.4], [1.49, 4.9, 8.19], [0.01, 0.17, 8.32], [0.0, 6.69, 9.28], [1.49, 2.07, 9.4], [-0.01, 4.07, 9.92], [1.49, 8.55, 10.19], [-0.01, 0.86, 11.06], [1.49, 5.66, 11.31], [0.01, 7.7, 11.98], [-0.32, 3.06, 12.06], [1.49, 0.22, 13.14], [-0.02, 5.28, 13.36], [1.49, 3.38, 14.12], [-0.1, 8.33, 14.53], [1.49, 6.41, 15.04], [0.01, 1.58, 15.13], [0.03, 4.55, 16.13], [1.49, 9.24, 16.2], [1.49, 2.64, 16.98], [0.01, 7.33, 17.08], [1.49, 5.5, 18.0], [0.02, 0.82, 18.08], [0.01, 3.58, 18.89], [1.49, 8.34, 18.96], [0.0, 6.5, 19.92], [1.49, 1.77, 19.94], [1.49, 4.58, 20.76], [0.0, 9.28, 20.83], [0.0, 2.81, 21.82], [1.49, 7.43, 21.88], [0.0, 5.47, 22.53], [1.49, 0.94, 22.7], [4.47, 2.97, 2.54], [2.98, 7.76, 2.62], [2.98, 4.82, 3.62], [4.47, 0.12, 3.68], [4.47, 6.75, 4.47], [2.98, 2.06, 4.54], [4.48, 3.9, 5.48], [2.98, 8.59, 5.54], [2.99, 5.85, 6.34], [4.47, 1.08, 6.43], [2.99, 2.94, 7.39], [4.47, 7.68, 7.4], [4.5, 4.89, 8.2], [2.98, 0.17, 8.32], [2.98, 6.69, 9.28], [4.47, 2.05, 9.36], [2.99, 4.07, 9.92], [4.47, 8.54, 10.18], [3.0, 0.86, 11.06], [4.47, 5.71, 11.31], [2.97, 7.7, 11.98], [3.3, 3.06, 12.06], [4.52, 0.67, 13.15], [3.0, 5.28, 13.36], [4.49, 3.44, 14.29], [3.08, 8.33, 14.53], [4.49, 6.37, 15.09], [2.98, 1.58, 15.13], [2.96, 4.54, 16.13], [4.49, 9.26, 16.25], [4.47, 2.64, 17.03], [2.98, 7.33, 17.08], [4.47, 5.49, 18.02], [2.97, 0.82, 18.08], [2.97, 3.58, 18.89], [4.47, 8.34, 18.96], [2.98, 6.5, 19.92], [4.47, 1.77, 19.94], [4.47, 4.58, 20.76], [2.98, 9.28, 20.83], [2.98, 2.81, 21.82], [4.47, 7.43, 21.88], [2.98, 5.47, 22.53], [4.47, 0.94, 22.7], [7.46, 2.97, 2.54], [5.97, 7.76, 2.62], [5.97, 4.83, 3.62], [7.46, 0.12, 3.68], [7.46, 6.75, 4.47], [5.97, 2.05, 4.54], [7.46, 3.9, 5.48], [5.97, 8.59, 5.54], [5.97, 5.85, 6.34], [7.46, 1.08, 6.43], [5.97, 2.93, 7.39], [7.46, 7.68, 7.4], [7.44, 4.89, 8.21], [5.97, 0.17, 8.3], [5.97, 6.68, 9.29], [7.46, 2.05, 9.36], [5.97, 4.01, 10.02], [7.46, 8.54, 10.18], [5.97, 0.85, 11.0], [7.46, 5.7, 11.31], [5.97, 7.72, 11.97], [5.97, 2.89, 12.25], [7.42, 0.67, 13.15], [5.97, 5.29, 13.36], [7.44, 3.44, 14.29], [5.97, 8.37, 14.52], [7.44, 6.37, 15.09], [5.97, 1.6, 15.18], [5.97, 4.54, 16.17], [7.45, 9.26, 16.25], [7.47, 2.64, 17.03], [5.97, 7.32, 17.09], [7.47, 5.49, 18.02], [5.97, 0.83, 18.1], [5.97, 3.59, 18.9], [7.46, 8.34, 18.96], [5.97, 6.5, 19.91], [7.46, 1.77, 19.94], [7.46, 4.58, 20.76], [5.97, 9.29, 20.82], [5.97, 2.81, 21.82], [7.46, 7.43, 21.88], [5.97, 5.47, 22.53], [7.46, 0.94, 22.7], [1.49, 2.14, 12.3]], "top_of_the_easiest_route_A": [[1.49, 8.68, 0.61], [0.0, 4.1, 0.86], [1.49, 5.92, 1.69], [0.0, 0.98, 1.96], [0.0, 8.63, 23.53], [1.49, 3.82, 23.87], [0.0, 1.79, 24.47], [0.0, 6.54, 24.73], [4.47, 8.68, 0.61], [2.98, 4.1, 0.86], [4.47, 5.92, 1.69], [2.98, 0.98, 1.96], [2.98, 8.63, 23.53], [4.47, 3.82, 23.87], [2.98, 1.79, 24.47], [2.98, 6.54, 24.73], [7.46, 8.68, 0.61], [5.97, 4.1, 0.86], [7.46, 5.92, 1.69], [5.97, 0.98, 1.96], [5.97, 8.63, 23.53], [7.46, 3.82, 23.87], [5.97, 1.79, 24.47], [5.97, 6.54, 24.73], [1.49, 2.96, 2.54], [-0.0, 7.76, 2.62], [-0.01, 4.82, 3.61], [1.49, 0.12, 3.68], [1.48, 6.74, 4.47], [-0.01, 2.05, 4.53], [1.48, 3.9, 5.47], [-0.01, 8.58, 5.54], [-0.03, 5.83, 6.34], [1.48, 1.08, 6.42], [-0.03, 2.93, 7.38], [1.48, 7.66, 7.39], [1.46, 4.89, 8.18], [-0.01, 0.16, 8.3], [-0.02, 6.66, 9.28], [1.48, 2.04, 9.31], [0.0, 4.0, 9.99], [1.48, 8.53, 10.16], [0.0, 0.83, 11.02], [1.52, 5.66, 11.3], [-0.02, 7.66, 11.94], [-0.04, 2.92, 12.18], [1.46, 0.12, 13.1], [0.04, 5.31, 13.37], [1.57, 3.47, 14.2], [-0.11, 8.3, 14.54], [1.52, 6.44, 15.07], [0.04, 1.58, 15.13], [0.05, 4.58, 16.17], [1.5, 9.24, 16.2], [1.5, 2.66, 17.0], [0.02, 7.34, 17.09], [1.51, 5.51, 18.02], [0.03, 0.83, 18.08], [0.02, 3.6, 18.9], [1.5, 8.35, 18.97], [0.01, 6.51, 19.92], [1.5, 1.78, 19.94], [1.5, 4.58, 20.77], [0.01, 9.29, 20.83], [0.01, 2.81, 21.82], [1.5, 7.43, 21.88], [0.01, 5.47, 22.54], [1.49, 0.94, 22.71], [4.47, 2.96, 2.54], [2.98, 7.76, 2.62], [2.98, 4.82, 3.61], [4.47, 0.11, 3.68], [4.47, 6.74, 4.47], [2.98, 2.05, 4.53], [4.47, 3.9, 5.48], [2.98, 8.58, 5.54], [2.98, 5.84, 6.34], [4.47, 1.07, 6.42], [2.98, 2.93, 7.35], [4.47, 7.67, 7.4], [4.48, 4.89, 8.19], [2.97, 0.16, 8.29], [2.98, 6.68, 9.27], [4.45, 2.04, 9.32], [2.95, 4.05, 9.88], [4.45, 8.56, 10.17], [2.94, 0.91, 11.02], [4.49, 5.76, 11.29], [2.96, 7.72, 11.96], [3.48, 3.14, 11.98], [4.44, 0.75, 13.15], [3.04, 5.32, 13.36], [4.56, 3.47, 14.3], [3.1, 8.34, 14.52], [4.51, 6.39, 15.11], [3.0, 1.61, 15.2], [3.0, 4.57, 16.16], [4.5, 9.28, 16.24], [4.5, 2.66, 17.04], [3.0, 7.35, 17.09], [4.49, 5.51, 18.04], [2.98, 0.83, 18.08], [2.99, 3.59, 18.9], [4.48, 8.35, 18.97], [2.99, 6.51, 19.93], [4.48, 1.78, 19.94], [4.48, 4.58, 20.77], [2.99, 9.29, 20.83], [2.99, 2.81, 21.82], [4.48, 7.43, 21.88], [2.99, 5.47, 22.54], [4.48, 0.94, 22.71], [7.46, 2.96, 2.54], [5.96, 7.76, 2.62], [5.96, 4.82, 3.61], [7.45, 0.12, 3.68], [7.45, 6.74, 4.47], [5.96, 2.05, 4.53], [7.45, 3.9, 5.48], [5.96, 8.58, 5.54], [5.97, 5.84, 6.35], [7.45, 1.07, 6.42], [5.97, 2.92, 7.39], [7.45, 7.67, 7.4], [7.44, 4.87, 8.24], [5.96, 0.16, 8.3], [5.96, 6.67, 9.29], [7.45, 2.04, 9.38], [5.91, 3.99, 10.03], [7.44, 8.53, 10.17], [5.92, 0.87, 11.02], [7.48, 5.62, 11.34], [5.97, 7.73, 11.96], [6.12, 2.93, 12.26], [7.44, 0.65, 13.13], [5.98, 5.32, 13.37], [7.53, 3.46, 14.29], [5.97, 8.38, 14.51], [7.46, 6.36, 15.12], [5.99, 1.62, 15.17], [5.99, 4.55, 16.19], [7.46, 9.28, 16.25], [7.49, 2.65, 17.02], [5.98, 7.34, 17.1], [7.48, 5.51, 18.03], [5.98, 0.84, 18.1], [5.98, 3.59, 18.91], [7.47, 8.35, 18.97], [5.98, 6.51, 19.92], [7.47, 1.78, 19.94], [7.47, 4.58, 20.77], [5.97, 9.29, 20.83], [5.97, 2.81, 21.82], [7.46, 7.43, 21.88], [5.97, 5.47, 22.54], [7.46, 0.94, 22.71], [2.21, 1.96, 12.92]]}, "run_times": ["search for forms and paths on the learned potential PET-MAD (157 atoms): 2,620 s on 16 vCPUs (Intel Xeon).", "r²SCAN relaxations of forms, paths and saddles in the DFT code, 7 runs (157 atoms): 14 to 89 s each on one H100.", "force constants on the learned potential PET-MAD, from which DFT's optimiser starts, 5 runs (157 atoms): 40 to 128 s each on 8 vCPUs (Intel Xeon).", "search for forms and paths on the learned potential PET-MAD, 8 runs (129 to 157 atoms): 3 to 980 s each on 8 vCPUs (AMD EPYC, Intel Xeon).", "r²SCAN single point, with a search for lower electronic states, in the DFT code, 14 runs (129 to 157 atoms): 32 to 59 s each on one H100.", "PBEsol stresses of the perfect crystal, for its lattice, in the DFT code (2 atoms): 5 s on 16 vCPUs (AMD EPYC).", "PBEsol single point, with a search for lower electronic states, in the DFT code, 7 runs (129 to 157 atoms): 18 to 25 s each on one H100.", "RPBE stresses of the perfect crystal, for its lattice, in the DFT code (2 atoms): 5 s on 16 vCPUs (AMD EPYC).", "RPBE single point, with a search for lower electronic states, in the DFT code, 7 runs (129 to 157 atoms): 20 to 29 s each on one H100.", "r²SCAN single point, with a search for lower electronic states, in the DFT code, 2 runs (128 to 156 atoms): 28 to 42 s each on one H200.", "PBEsol single point, with a search for lower electronic states, in the DFT code, 2 runs (128 to 156 atoms): 17 to 23 s each on one H200.", "RPBE single point, with a search for lower electronic states, in the DFT code, 2 runs (128 to 156 atoms): 17 to 27 s each on one H200.", "r²SCAN relaxations of forms, paths and saddles in the DFT code, 2 runs (129 atoms): 374 to 382 s each on 8 vCPUs (AMD EPYC 9755)."]}